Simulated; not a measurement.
{"series": "Paramagnetic pairs with an interstitial N in silicon, at the charge 0", "what_changes": "its partner (a small v is a vacancy)", "about": "These values are gathered from the members' own records, and the series may have further members that aren't given here. A pair of members is compared in the methods that have both. The methods disagree on it if two put it in opposite orders, each by more than any stated margin, and it's otherwise too close to tell if one is within that margin. Signs are counted likewise. A percentage is null where the mean size is within the margin. Agreement between methods doesn't show that they're right.", "quantities": [{"quantity": "the principal hyperfine coupling of ²⁹Si, for the shell and along the axis where it's largest in HSE06, in MHz", "methods_and_checks": ["These are calculated by DFT in VASP, in HSE06, a dielectric-dependent PBE0, r²SCAN and PBEsol, all at HSE06's static structure, with no spin–orbit coupling. Even in the hybrids, a small isotropic part can be off by tens of per cent or more for that reason, as each record's tests on radicals show. Each cell has one k-point. For the same spin density a coupling goes as 1/S. Against measured couplings, HSE06's median error in size was 7% for nuclei other than transition-metal guests' own, which passed our check, and 39% for those, which missed it: d³ and d⁵ ions were too small, and the d⁷ and d⁸ ions of Co, Ni and Cu too large."], "members": [{"member": "C_Si, S = 1/2", "note": "In PBEsol this coupling differs between the one k-point and a mesh by 15% of the larger.", "HSE06": -340.0, "DD-PBE0": -294.0, "r²SCAN": -365.0, "PBEsol": -236.0}, {"member": "C_i, S = 1/2", "note": "In PBEsol this coupling differs between the one k-point and a mesh by 12% of the larger.", "HSE06": -62.9, "DD-PBE0": -63.1, "r²SCAN": -66.0, "PBEsol": -56.7}, {"member": "Ge_Si, S = 1/2", "note": "In PBEsol this coupling differs between the one k-point and a mesh by 17% of the larger.", "HSE06": -269.0, "DD-PBE0": -228.0, "r²SCAN": -293.0, "PBEsol": -178.0}, {"member": "O_i, S = 1/2", "note": "never the lowest charge. In PBEsol this coupling differs between the one k-point and a mesh by 13% of the larger.", "HSE06": -284.0, "DD-PBE0": -246.0, "r²SCAN": -313.0, "PBEsol": -203.0}, {"member": "S_Si, S = 1/2", "note": "its spin is spread widely", "HSE06": -58.3}, {"member": "Sn_Si, S = 1/2", "note": "its one k-point may be rough. In PBEsol this coupling differs between the one k-point and a mesh by 21% of the larger.", "HSE06": -274.0, "DD-PBE0": -226.0, "r²SCAN": -285.0, "PBEsol": -168.0}]}]}